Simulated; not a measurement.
{"material": "Cmcm Sr₃Sn₂O₇(100) on I4/m Ba₂CaWO₆(001)", "family": "junctions of semiconductors and insulators", "design": {"substrate": "Ba2CaWO6", "film": "Sr3Sn2O7", "fit": 1}, "method": "One abrupt interface between two stoichiometric slabs in vacuum, at 0 K, with the film strained to the substrate. Indices are on the axes of each space group's standard setting. Each crystal was relaxed beforehand in r²SCAN+rVV10 in VASP. The learned potential PET-MAD ranked its faces and endings, and with D3 chose the arrangement, and but for magnetic metals and some other magnets set the film's thinning and inner displacements and each slab's far face, which DFT holds as they are. r²SCAN+rVV10 in our DFT code (PAW, 480 eV, dipole correction) relaxed up to 6 Å on each side of the interface, and the same atoms of each slab alone, for up to three pairs of endings. The values are those of the pair with the highest work of separation less the cost of its two cuts, which is the potential's less what the bare slabs gain in DFT. Band edges are those of the unstrained bulk crystals in HSE06, plus any spin–orbit shift from r²SCAN in VASP, lined up by the atoms' potentials in each slab's middle, and followed to the interface along any field there.", "check_against_measurements": {"summary": "The valence offsets were compared with published measurements on 103 pairs, whatever face was measured, and the conduction offsets on 40, many of them derived from measured gaps. They were 0.91 and 0.93 eV off (root mean square). Half of the valence offsets were within 0.38 eV, but 19 missed by over 1 eV, and the worst by 3.9 eV. Sorted afterwards, those with a face that is said to be made neutral by a partly filled plane, or with a warning of a field, did no better than predicting no change, and those with a gap of over 6 eV were about 1.2 eV off. The work and the dipole are unchecked. About a fifth of the library was added after this comparison: most of its magnets, ordered alloys and semimetals, every crystal of over 24 atoms, and those with Pr, Nd or a noble gas.", "properties": {"valence offset": {"bar": "missed, with a mean error in a change of 0.92 eV, against a bar of 0.35 and 1.76 for predicting no change", "least_change_taken_as_resolved": "0.95 eV"}, "conduction offset": {"bar": "missed, with a mean error in a change of 0.70 eV, against a bar of 0.35 and 1.42 for predicting no change", "least_change_taken_as_resolved": "0.95 eV"}}}, "known_limit": "Our DFT code often warns that a k-mesh, which is shifted off Γ, lacks the crystal's symmetry. For 107 bulk crystals with that warning, the HSE06 gaps were within 0.1 eV of VASP's. Its effect on the slabs is untested.", "warnings": ["Nothing tests how far the two crystals would react in time, or whether this interface could be grown. Other faces, endings or oxygen contents can give very different values."], "substrate": {"formula": "Ba2CaWO6", "space_group": "I4/m", "lattice_lengths_A": [5.925, 5.925, 8.382], "face": "(001)", "cells_in_the_ending": 1, "outer_planes_before_relaxing": "CaWO₄, Ba₂O at 2.0 Å, O at 2.3 Å", "on_the_relaxed_bare_face": "each element's outermost atom lies at a depth of 0.0 Å for Ca, 0.2 Å for O, 0.4 Å for W and 2.2 Å for Ba", "hse06_gap_eV": 4.25, "r2scan_rvv10_gap_without_spin_orbit_coupling_eV": 3.27, "spin_orbit_coupling_included": true, "bare_ionisation_energy_eV": 6.34, "bare_electron_affinity_eV": 2.09}, "film": {"formula": "Sr3Sn2O7", "space_group": "Cmcm", "lattice_lengths_A": [20.533, 5.791, 5.709], "face": "(100)", "cells_in_the_ending": 1, "outer_planes_before_relaxing": "Sr₂O₂, Sn₂O₂ at 1.9 Å, O₂ at 2.3 Å", "on_the_relaxed_bare_face": "each element's outermost atom lies at a depth of 0.0 Å for O, 0.2 Å for Sr and 2.0 Å for Sn", "note": "The lattice lengths are the unstrained crystal's, and the bare levels the strained film's.", "hse06_gap_eV": 4.13, "r2scan_rvv10_gap_without_spin_orbit_coupling_eV": 3.16, "spin_orbit_coupling_included": true, "bare_ionisation_energy_eV": 5.52, "bare_electron_affinity_eV": 1.39}, "fit": "1 cell of Sr₃Sn₂O₇(100) on 1 of Ba₂CaWO₆(001), with [010] along [100], in 35.1 Å² and 98 atoms; the film is strained by +3.8% and +2.3% in the plane and −1.9% along its normal", "values": {"valence_offset_eV": 0.09, "conduction_offset_eV": -0.02, "work_of_separation_J_per_m2": 2.19, "shortest_distance_across_A": 1.99, "interface_dipole_eV": -0.72, "alignment": "between types I and II, as the two conduction edges are nearly level"}, "standard_errors": {}, "definitions": {"valence_offset_eV": "The film's valence edge less the substrate's.", "conduction_offset_eV": "The film's conduction edge less the substrate's.", "work_of_separation_J_per_m2": "The energy to part the interface into two relaxed slabs, with the film still strained.", "shortest_distance_across_A": "The shortest distance between an atom of the substrate and one of the film.", "interface_dipole_eV": "How far joining raises the film's levels against the substrate's, from where a common vacuum level puts them."}, "search": ["the learned potential PET-MAD, with D3's dispersion, relaxed 32 placings of 2 pairs of endings, and has a work of separation of 2.20 J/m² for this one", "Ba₂CaWO₆ ends, before relaxing and in one cell of its face, in CaWO₄, Ba₂O at 2.0 Å, O at 2.3 Å", "Sr₃Sn₂O₇ ends, before relaxing and in one cell of its face, in Sr₂O₂, Sn₂O₂ at 1.9 Å, O₂ at 2.3 Å"], "other_endings": ["in the same DFT with Ba₂CaWO₆ ending in Ba₂O, O at 0.3 Å, CaWO₄ at 2.3 Å, which ranks 0.57 J/m² behind: valence offset −0.04 eV, conduction offset −0.16 eV, dipole +0.22 eV and work of separation 1.63 J/m², with a bare ionisation energy of 5.26 eV for Ba₂CaWO₆ and Sr–O nearest across (its joined cell's furthest atom, of O, moved 0.26 Å)"], "bonding": "shortest distance across 1.99 Å (O–W, the film's atom first); contacts within 1.17 times their covalent radii and 0.7 Å of both atoms' shortest: O–W 2.8 per nm² at 1.99 Å, O–Ca 2.8 per nm² at 2.15 Å, Sr–O 17.1 per nm² at 2.64–2.93 Å", "structure": {"cell_A": [[5.925, 0.0, 0.0], [0.0, 5.925, 0.0], [0.0, 0.0, 53.76]], "symbols": "O Ba Ba O Ca W O O O O O Ba Ba O Ca W O O O O O Ba Ba O Ca W O O O O O Ba Ba O Ca W O O O O O Ba Ba O Ca W O O O O O O Sr Sr O O Sn Sn O O Sr Sr O O O O Sn Sn O O Sr Sr O O O O Sr Sr O O Sn Sn O O Sr Sr O O O O Sn Sn O O Sr Sr O O", "substrate_atoms": 50, "positions_from_the_learned_potential_A": [[0.26, 5.59, 7.37], [2.76, 5.88, 7.67], [5.88, 3.11, 7.66], [2.94, 3.07, 7.72], [5.88, 0.01, 9.6], [2.94, 2.95, 9.63], [4.49, 4.11, 9.7], [1.4, 1.8, 9.59], [1.78, 4.49, 9.75], [4.09, 1.41, 9.57], [2.96, 2.87, 11.56], [0.01, 2.97, 11.78], [2.97, 0.01, 11.79], [5.92, 0.01, 11.93], [2.96, 2.96, 13.85], [0.0, 0.0, 13.85], [1.4, 1.32, 13.85], [4.53, 4.61, 13.85], [4.61, 1.4, 13.85], [1.32, 4.53, 13.85], [0.0, 0.0, 15.77], [2.96, 0.0, 15.94], [0.0, 2.96, 15.94], [2.96, 2.96, 16.11], [0.0, 0.0, 18.04], [2.96, 2.96, 18.04], [4.36, 4.28, 18.04], [1.57, 1.64, 18.04], [1.64, 4.36, 18.04], [4.28, 1.57, 18.04], [2.96, 2.96, 19.96], [0.0, 2.96, 20.13], [2.96, 0.0, 20.13], [0.0, 0.0, 20.31], [2.95, 2.96, 22.23], [5.89, 0.0, 22.22], [1.42, 1.27, 22.28], [4.46, 4.66, 22.16], [4.65, 1.46, 22.17], [1.25, 4.49, 22.28], [5.78, 5.91, 24.14], [2.94, 0.01, 24.31], [5.9, 2.97, 24.3], [3.17, 2.9, 24.52], [5.9, 5.86, 26.42], [2.92, 2.91, 26.42], [4.46, 4.05, 26.63], [1.41, 1.78, 26.22], [1.8, 4.45, 26.23], [4.06, 1.38, 26.63], [3.35, 0.23, 46.39], [5.6, 2.74, 46.39], [5.81, 0.14, 46.12], [3.14, 2.8, 46.12], [1.53, 4.42, 44.78], [1.48, 1.45, 44.55], [2.97, 5.91, 44.44], [0.05, 2.97, 44.44], [4.5, 4.47, 44.22], [4.45, 1.5, 44.05], [3.01, 3.01, 42.44], [0.01, 5.91, 42.44], [0.45, 3.09, 42.45], [2.57, 5.79, 42.45], [4.47, 4.45, 40.75], [4.48, 1.48, 40.76], [0.04, 2.97, 40.46], [2.98, 0.0, 40.46], [1.51, 4.45, 40.22], [1.51, 1.48, 40.23], [3.08, 2.95, 38.72], [5.86, 0.01, 38.72], [5.61, 2.96, 38.47], [3.33, 0.02, 38.47], [0.37, 0.02, 36.37], [2.66, 2.95, 36.37], [2.9, 0.01, 36.11], [0.12, 2.95, 36.11], [4.48, 4.44, 34.62], [4.47, 1.48, 34.6], [0.02, 5.92, 34.37], [3.0, 2.97, 34.37], [1.51, 4.45, 34.09], [1.51, 1.49, 34.07], [0.04, 3.07, 32.39], [2.97, 0.11, 32.37], [3.44, 2.91, 32.39], [5.51, 5.81, 32.38], [1.68, 4.57, 30.68], [1.35, 1.65, 30.73], [2.98, 2.94, 30.42], [0.02, 5.9, 30.42], [4.6, 4.26, 30.08], [4.27, 1.31, 30.12], [5.9, 2.73, 28.45], [2.94, 5.74, 28.46], [2.59, 2.99, 28.37], [0.45, 0.14, 28.51]], "relaxed_positions_A": [[0.26, 5.59, 7.37], [2.76, 5.88, 7.67], [5.88, 3.11, 7.66], [2.94, 3.07, 7.72], [5.88, 0.01, 9.6], [2.94, 2.95, 9.63], [4.49, 4.11, 9.7], [1.4, 1.8, 9.59], [1.78, 4.49, 9.75], [4.09, 1.41, 9.57], [2.96, 2.87, 11.56], [0.01, 2.97, 11.78], [2.97, 0.01, 11.79], [5.92, 0.01, 11.93], [2.96, 2.96, 13.85], [0.0, 0.0, 13.85], [1.4, 1.32, 13.85], [4.53, 4.61, 13.85], [4.61, 1.4, 13.85], [1.32, 4.53, 13.85], [0.0, 0.0, 15.77], [2.96, 0.0, 15.94], [0.0, 2.96, 15.94], [2.96, 2.96, 16.11], [0.0, 0.0, 18.04], [2.96, 2.96, 18.04], [4.36, 4.28, 18.04], [1.57, 1.64, 18.04], [1.64, 4.36, 18.04], [4.28, 1.57, 18.04], [2.96, 2.96, 19.96], [0.0, 2.96, 20.13], [2.96, 0.0, 20.13], [0.0, 0.0, 20.31], [2.95, 2.96, 22.23], [5.89, 0.0, 22.22], [1.44, 1.26, 22.28], [4.44, 4.67, 22.17], [4.66, 1.47, 22.17], [1.24, 4.48, 22.27], [5.78, 5.92, 24.14], [2.94, 0.01, 24.31], [5.9, 2.97, 24.3], [3.16, 2.9, 24.52], [5.9, 5.86, 26.42], [2.93, 2.91, 26.42], [4.47, 4.04, 26.63], [1.39, 1.79, 26.23], [1.82, 4.47, 26.24], [4.05, 1.37, 26.63], [3.35, 0.23, 46.38], [5.6, 2.74, 46.38], [5.81, 0.14, 46.11], [3.14, 2.8, 46.11], [1.54, 4.42, 44.77], [1.49, 1.45, 44.53], [2.98, 5.91, 44.42], [0.05, 2.97, 44.42], [4.5, 4.47, 44.21], [4.45, 1.5, 44.04], [3.01, 3.01, 42.42], [0.01, 5.91, 42.43], [0.46, 3.09, 42.44], [2.57, 5.79, 42.44], [4.47, 4.45, 40.74], [4.48, 1.49, 40.75], [0.04, 2.97, 40.45], [2.99, 0.0, 40.45], [1.51, 4.45, 40.21], [1.51, 1.49, 40.22], [3.09, 2.96, 38.71], [5.87, 0.01, 38.71], [5.62, 2.96, 38.46], [3.34, 0.02, 38.46], [0.37, 0.02, 36.35], [2.66, 2.95, 36.35], [2.91, 0.01, 36.1], [0.12, 2.95, 36.1], [4.48, 4.45, 34.61], [4.47, 1.48, 34.59], [0.02, 5.93, 34.36], [3.0, 2.97, 34.36], [1.51, 4.45, 34.07], [1.51, 1.49, 34.06], [0.05, 3.06, 32.37], [2.97, 0.09, 32.35], [3.44, 2.91, 32.38], [5.52, 5.82, 32.37], [1.66, 4.55, 30.68], [1.37, 1.63, 30.73], [2.98, 2.94, 30.42], [0.02, 5.9, 30.41], [4.59, 4.27, 30.07], [4.28, 1.32, 30.12], [5.9, 2.73, 28.44], [2.94, 5.74, 28.45], [2.58, 2.99, 28.37], [0.45, 0.14, 28.51]], "largest_force_eV_per_A": 0.017}, "run_times": ["structure search with the learned potential PET-MAD and D3 (98 atoms): 279 s on 16 vCPUs (AMD EPYC).", "r²SCAN+rVV10 potentials and edges of a bulk crystal in our DFT code, 2 runs (10 to 24 atoms): 11 to 16 s each on 16 vCPUs (AMD EPYC, Intel Xeon).", "HSE06 band edges of a bulk crystal in our DFT code (10 atoms): 11 s on 16 vCPUs (AMD EPYC).", "HSE06 band edges of a bulk crystal in our DFT code (24 atoms): 8 s on 60 vCPUs (AMD EPYC).", "r²SCAN+rVV10 relaxation of a slab in our DFT code, 5 runs (48 to 98 atoms): 29 to 500 s each on 16 vCPUs (AMD EPYC).", "r²SCAN+rVV10 single point of a slab in our DFT code, 5 runs (48 to 98 atoms): 30 to 198 s each on 16 vCPUs (AMD EPYC, Intel Xeon)."]}